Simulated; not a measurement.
{"material": "Ni2ScAl", "structure_type": "Heusler", "space_group": "Fm-3m (225)", "method": "Plane-wave PAW DFT, on a perfect, fully ordered crystal. r²SCAN, PBEsol and RPBE each relaxed it at 0 K within its space group, and searched its primitive cell for a lower electronic or magnetic state. Each keeps its own lattice. The main method is r²SCAN, whose lattice and moments any further method takes, with no such search. Spin–orbit coupling is left out unless it's named. The values are thermal means at 295 K over the interpolated bands' Fermi surface, of both spins. ρλ is the resistivity times the mean free path if every state has the same path, and at equal specularity and reflection a lower one usually means that walls and grain boundaries cost less. Its mean is that of the mean conductivity. The ballistic conductance is per area of the named plane. Sheets are counted in the double-zone scheme where the space group sticks bands together. A separate HSE06 run did search for a lower state, and the doubts give its result. These values have no lab check of their own.", "conventional_cell_by_method": {"r²SCAN": {"a_A": 6.0077}, "PBEsol": {"a_A": 5.9815}, "RPBE": {"a_A": 6.1165}}, "primitive_cell_in_r²SCAN": {"vectors_A": [[0.0, 3.0039, 3.0039], [3.0039, 0.0, 3.0039], [3.0039, 3.0039, 0.0]], "fractional_sites": [["Sc", 0.5, 0.5, 0.5], ["Al", 0.0, 0.0, 0.0], ["Ni", 0.25, 0.25, 0.25], ["Ni", 0.75, 0.75, 0.75]]}, "doubts": ["Some of these results are doubtful; see the notes after them."], "by_method": {"r²SCAN": {"rho_lambda_1e-16_ohm_m2": 8.97, "ballistic_conductance_1e15_S_m2": {"(001)": 0.704, "(110)": 0.839, "(111)": 0.925, "mean over all planes": 0.836}, "area_of_both_spins_per_A2": 34.1, "mean_speed_1e5_m_s": 5.37, "states_per_eV_and_atom": 0.541}, "PBEsol": {"rho_lambda_1e-16_ohm_m2": 8.87, "ballistic_conductance_1e15_S_m2": {"(001)": 0.713, "(110)": 0.849, "(111)": 0.935, "mean over all planes": 0.846}, "area_of_both_spins_per_A2": 34.5, "mean_speed_1e5_m_s": 5.23, "states_per_eV_and_atom": 0.555}, "RPBE": {"rho_lambda_1e-16_ohm_m2": 9.13, "ballistic_conductance_1e15_S_m2": {"(001)": 0.703, "(110)": 0.826, "(111)": 0.906, "mean over all planes": 0.821}, "area_of_both_spins_per_A2": 33.5, "mean_speed_1e5_m_s": 5.06, "states_per_eV_and_atom": 0.598}, "r²SCAN with spin–orbit coupling": {"rho_lambda_1e-16_ohm_m2": 9.04, "ballistic_conductance_1e15_S_m2": {"(001)": 0.701, "(110)": 0.833, "(111)": 0.918, "mean over all planes": 0.83}, "area_of_both_spins_per_A2": 33.8, "mean_speed_1e5_m_s": 5.33, "states_per_eV_and_atom": 0.541}, "LAK": {"rho_lambda_1e-16_ohm_m2": 9.06, "ballistic_conductance_1e15_S_m2": {"(001)": 0.692, "(110)": 0.829, "(111)": 0.916, "mean over all planes": 0.828}, "area_of_both_spins_per_A2": 33.7, "mean_speed_1e5_m_s": 5.16, "states_per_eV_and_atom": 0.556}, "TASK": {"rho_lambda_1e-16_ohm_m2": 9.0, "ballistic_conductance_1e15_S_m2": {"(001)": 0.697, "(110)": 0.835, "(111)": 0.923, "mean over all planes": 0.833}, "area_of_both_spins_per_A2": 34.0, "mean_speed_1e5_m_s": 5.78, "states_per_eV_and_atom": 0.499}, "HSE06": {"rho_lambda_1e-16_ohm_m2": 8.78, "ballistic_conductance_1e15_S_m2": {"(001)": 0.732, "(110)": 0.859, "(111)": 0.942, "mean over all planes": 0.854}, "area_of_both_spins_per_A2": 34.8, "mean_speed_1e5_m_s": 6.93, "states_per_eV_and_atom": 0.433}}, "mean_rho_lambda": {"range_across_methods_as_percent_of_their_mean": 4.0, "over_copper's_in_the_same_functional": {"r²SCAN": 1.36, "PBEsol": 1.36, "RPBE": 1.32, "r²SCAN with spin–orbit coupling": 1.37, "LAK": 1.37, "TASK": 1.37, "HSE06": 1.33}}, "sheets_in_r²SCAN_at_0_K_with_at_least_1_percent_of_the_area": [{"copies": 1, "form": "open", "percent_of_the_area": 43.0, "mean_speed_1e5_m_s": 5.4}, {"copies": 4, "form": "closed, around holes", "percent_of_the_area": 56.0, "mean_speed_1e5_m_s": 5.35}, {"copies": 1, "form": "closed, around electrons", "percent_of_the_area": 1.3, "mean_speed_1e5_m_s": 3.14}], "percent_of_the_projected_states_within_0.1_eV_of_the_Fermi_level_in_r²SCAN": {"Sc s": 1, "Sc p": 1, "Sc d": 20, "Al s": 2, "Al p": 19, "Ni s": 4, "Ni p": 3, "Ni d": 51}, "notes_on_the_results": {"doubts": ["In HSE06 the program warned of a possible lower state, with a gap or unpaired spins, though true metals can get that warning too. A search of the primitive cell found one 39 meV an atom lower, with moments of up to 0.67 µB and a lower symmetry than the crystal's. All other HSE06 values here are of the higher state. In HSE06 the lower one's mean ρλ is 13.1e-16 Ω m², or 1.49 times the higher one's. Hybrids tend to overstate metals' magnetism, and no finer mesh was tried, so the real crystal may have no such state."]}, "run_times": ["r²SCAN relaxation of the crystal, with a search for lower electronic states, in the DFT code (4 atoms): 27 s on 32 vCPUs (AMD EPYC).", "PBEsol relaxation of the crystal, with a search for lower electronic states, in the DFT code (4 atoms): 27 s on 32 vCPUs (AMD EPYC).", "RPBE relaxation of the crystal, with a search for lower electronic states, in the DFT code (4 atoms): 34 s on 32 vCPUs (Intel Xeon).", "r²SCAN Fermi surface, in the DFT code (4 atoms): 14 s on 16 vCPUs (AMD EPYC).", "PBEsol Fermi surface, in the DFT code (4 atoms): 9 s on 16 vCPUs (AMD EPYC).", "RPBE Fermi surface, in the DFT code (4 atoms): 10 s on 16 vCPUs (AMD EPYC).", "r²SCAN with spin–orbit coupling Fermi surface, in the DFT code (4 atoms): 19 s on 16 vCPUs (Intel Xeon).", "LAK Fermi surface, in the DFT code (4 atoms): 10 s on 16 vCPUs (AMD EPYC).", "TASK Fermi surface, in the DFT code (4 atoms): 11 s on 16 vCPUs (AMD EPYC).", "HSE06 Fermi surface, in the DFT code (4 atoms): 22 s on 16 vCPUs (AMD EPYC).", "HSE06 Fermi surface after a search for lower electronic states, in the DFT code (4 atoms): 512 s on 16 vCPUs (AMD EPYC)."]}